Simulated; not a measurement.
{"reaction": "W((CH3)3CN)2(N(CH3)2)2 + AlH3 → WH((CH3)3CN)2(N(CH3)2) + AlH2(N(CH3)2)", "what": "Exchange of ligands in the gas: N(CH3)2 on W changes places with H on the Al of AlH3.", "abbreviations": {"(CH3)3CN": "tert-butylimido, bound by N"}, "about": "One reaction of two uncharged molecules in the gas. The first is a precursor for atomic layer or chemical vapour deposition, a fragment of one or the product of its earlier exchanges, and the other a co-reactant, etchant, by-product or radical that it may meet. Such reactions run where doses overlap, and are only analogues of those on a surface. The reaction was listed by rule, so the same pair may react faster in another way, and its molecules may never have been made. Each is taken as a monomer, though some, such as BH3 and many of Al's, dimerise. Formulas show which atoms are joined, and no multiple bonds.", "method": {"program": "PySCF 2.15.1, in Gaussian basis sets with density fitting. Elements beyond Kr have scalar-relativistic core potentials, and lighter ones no relativity.", "search": "The learned potential OrbMol-v2 searched each molecule's shapes, conformers and spins. It sought the path from random guesses with the bonds half made, and by drawing the free molecules together, and followed each saddle down on both sides. Isomers of one complex are taken to interconvert freely.", "structures": "The lowest few forms of each molecule and the lowest path's saddles were relaxed in ωB97X-D3(BJ), in def2-TZVP with def2-SVP on C and H. So were that path's intermediates, and the reactants' complex and the deepest one where the potential binds them by over 34 kJ/mol, in one whole spin. That functional also gave the harmonic vibrations (by finite differences), the dipoles, the Mayer bond orders and the Hirshfeld charges, whose free atoms are spherical, spin-restricted Hartree–Fock ones. A structure that is marked as repeated is ωB97X-V's instead, as are its vibrations.", "energies": "Single points on those structures in def2-TZVPD, with no counterpoise correction. ωB97M-V is the main method, and each molecule has the spin that is lowest in it. Open shells are unrestricted, and so is a singlet saddle, pair's complex or molecule with a partly filled d shell, where ωB97X-D3(BJ) finds that lower. Those states were tested for stability only in that functional, from which the others start. The d⁰ molecules of Cr, Ru and Os were tested too, unless a doubt says otherwise, but are taken as open shells only where all four functionals prefer that by 8 kJ/mol or more, since exact exchange favours it. Other singlet molecules are restricted and untested. r²SCAN has no exact exchange, and usually puts barriers too low. Spin–orbit coupling is left out, but for the levels of free O, OH and halogen atoms, which are from separate first-order PBE0 runs in our DFT code.", "thermal_terms": "Ideal gases at 1 bar, of rigid rotors with unscaled harmonic vibrations, each in one conformer. The entropy of modes under about 100 cm⁻¹ is damped by Grimme's formula. All the methods share these terms.", "rates": "Transition-state theory from the free reactants over each saddle, with Eckart's tunnelling. That is in series with their meeting, as hard spheres 5 Å across, and with the products' parting, by detailed balance with such a meeting (or for a single product, with its falling apart at kT/h). They're forward rates, in the limit of high pressure, with any complex in a steady state. An error of 10 kJ/mol changes one eightfold at 300 °C. The shared entropies' error can be tenfold too, and isn't in the spread."}, "known_errors": ["Against measurements on small molecules, ωB97M-V missed three of our five marks. Its reaction enthalpies are off by 7 kJ/mol on average (8%) in 27 cases with no transition metal, which passed, and by 20 (24%) in 14 with one, which missed. Its 16 rates of abstraction are off threefold on average, which passed. Its 12 other rates are off twentyfold, and their changes between like cases by 106%, which missed. The worst are its only two of transition metals: Ti(NMe2)4 with NH3 is ten million times too slow, for no known reason, and Fe(CO)4 with H2, which changes spin, 20,000 times too fast. Its 20 activation energies are off by 7 kJ/mol (42%), which missed. In that order CCSD(T), which lacks that Ti case, is off by 6%, 16%, elevenfold, eightfold and 21%. Four more cases have no calculated rate. Nearly all the rates are of silanes and germanes, and none is of Mo, W, Ru, Rh or Ir, nor of an exchange between centres, a silylation, an addition to an oxo or a transfer of O.", "In 47 random cases with a rate, most of them small, a separate search from other random starts gave one over ten times higher in 1 (2%), by 300,000 times, and over ten times lower in 2.", "DFT refines only the potential's lowest saddle for a stage, unless that fails. "], "molecules": {"W((CH3)3CN)2(N(CH3)2)2": {"spin": "singlet", "reacting_bonds": ["W–N 1.97 Å, order 1.06"], "charges_e": ["W +0.65"], "dipole_D": 0.29, "symmetry_number": 2}, "AlH3": {"spin": "singlet", "reacting_bonds": ["Al–H 1.59 Å, order 0.95"], "charges_e": ["Al +0.49"], "dipole_D": 0.0, "symmetry_number": 6}, "WH((CH3)3CN)2(N(CH3)2)": {"spin": "singlet", "reacting_bonds": ["W–H 1.73 Å, order 0.99"], "charges_e": ["W +0.55"], "dipole_D": 2.24, "symmetry_number": 1}, "AlH2(N(CH3)2)": {"spin": "singlet", "reacting_bonds": ["Al–N 1.77 Å, order 1.20"], "charges_e": ["Al +0.49"], "dipole_D": 1.06, "symmetry_number": 2}}, "reaction_enthalpy_at_298_K_kJ_mol": {"ωB97M-V": -39.4, "PW6B95-D3(BJ)": -34.9, "PBE0-D3(BJ)": -32.1, "r²SCAN-D4": -34.6, "range": "7.3 kJ/mol, 21% of their mean size", "signs": "agree"}, "of_which_zero_point_kJ_mol": 9.1, "reaction_entropy_at_298_K_J_mol_K": 18.5, "ωB97M-V_reaction_free_energy_at_1_bar_kJ_mol": {"100 °C": -47.2, "200 °C": -50.4, "300 °C": -53.7, "400 °C": -57.2}, "paths": [{"whole_spin": "singlet", "tries": 272, "path": "The lowest that one search found. A lower one may exist.", "another_search": "Those tries were in two searches, and the other's path is 0.8 powers of ten slower at 300 °C in ωB97M-V.", "stages": [{"no_barrier": "On the potential the free reactants can fall together into an intermediate with both the old and the new bonds with no barrier. ωB97X-D3(BJ) single points at 18 places on that approach, from +6 to -173 kJ/mol over those molecules in their lowest spins, show none over 4 kJ/mol, though one between two of them wouldn't show, and that functional and basis tend to bind more than ωB97M-V does."}, {"repeated": "So it was repeated in ωB97X-V, which gave any structure and vibrations here. ", "imaginary_mode_cm-1": "287i", "enthalpy_over_the_free_reactants_at_298_K_kJ_mol": {"ωB97M-V": -100.0, "PW6B95-D3(BJ)": -108.5, "PBE0-D3(BJ)": -103.2, "r²SCAN-D4": -103.6, "range": "8.5 kJ/mol, 8% of their mean size", "signs": "agree"}, "of_which_zero_point_kJ_mol": 12.6, "entropy_at_298_K_J_mol_K": -199.6, "parting": ["W–N 2.26 Å, order 0.46", "Al–H 2.09 Å, order 0.20"], "forming": ["W–H 1.82 Å, order 0.77", "Al–N 1.91 Å, order 0.74"], "other_bonds_between_the_two": ["W–Al 2.81 Å, order 0.21", "N–Al 2.57 Å, order 0.25"], "charge_on_the_first_reactants_atoms_e": 0.08, "structure_Å": "W 0.00 0.00 0.00; C 0.70 -2.66 -2.43; H 0.92 -1.77 -3.04; H -0.38 -2.69 -2.23; H 0.99 -3.56 -2.99; C 1.48 -2.59 -1.10; C 1.15 -3.81 -0.23; H 1.44 -4.74 -0.76; H 1.69 -3.77 0.72; H 0.07 -3.85 -0.03; C 2.99 -2.52 -1.38; H 3.32 -3.42 -1.93; H 3.23 -1.63 -2.00; H 3.56 -2.46 -0.44; N 1.06 -1.36 -0.44; C -3.91 -0.04 -0.92; H -4.95 -0.41 -0.91; H -3.44 -0.32 -1.88; H -3.94 1.06 -0.85; C -3.12 -0.64 0.26; C -3.14 -2.18 0.16; H -2.71 -2.50 -0.80; H -4.17 -2.56 0.23; H -2.55 -2.63 0.98; C -3.75 -0.18 1.58; H -3.22 -0.62 2.44; H -3.69 0.92 1.67; H -4.81 -0.48 1.64; N -1.75 -0.18 0.17; C -0.17 -1.66 2.69; H 0.13 -2.50 2.05; H 0.18 -1.87 3.72; H -1.28 -1.63 2.71; N 0.38 -0.40 2.19; C -0.03 0.71 3.05; H 0.27 0.53 4.10; H -1.13 0.85 3.03; H 0.44 1.65 2.72; C 1.39 1.45 -2.22; H 1.28 1.44 -3.32; H 2.15 0.71 -1.94; H 1.77 2.45 -1.93; N 0.11 1.16 -1.59; C -0.93 2.06 -2.07; H -1.91 1.77 -1.65; H -0.99 2.01 -3.18; H -0.73 3.11 -1.80; Al 2.22 -0.44 1.67; H 3.18 0.73 2.14; H 2.83 -1.91 1.76; H 1.26 1.13 0.67"}], "lowest_complexes_found": [{"what": "the products' complex", "enthalpy_over_the_free_reactants_at_298_K_kJ_mol": {"ωB97M-V": -206.2, "PW6B95-D3(BJ)": -197.3, "PBE0-D3(BJ)": -196.3, "r²SCAN-D4": -193.2, "range": "13.0 kJ/mol, 7% of their mean size", "signs": "agree"}, "entropy_at_298_K_J_mol_K": -197.6, "parting": ["W–N 2.25 Å, order 0.51", "Al–H 4.07 Å, order 0.00"], "forming": ["W–H 1.73 Å, order 0.94", "Al–N 1.92 Å, order 0.68"], "other_bonds_between_the_two": ["N–Al 1.93 Å, order 0.65"], "charge_on_the_first_reactants_atoms_e": 0.14}, {"what": "the reactants' complex", "enthalpy_over_the_free_reactants_at_298_K_kJ_mol": {"ωB97M-V": -142.1, "PW6B95-D3(BJ)": -152.1, "PBE0-D3(BJ)": -147.5, "r²SCAN-D4": -147.8, "range": "10.0 kJ/mol, 7% of their mean size", "signs": "agree"}, "entropy_at_298_K_J_mol_K": -188.6, "parting": ["W–N 1.97 Å, order 1.09", "Al–H 1.67 Å, order 0.58"], "forming": ["W–H 2.05 Å, order 0.31", "Al–N 3.58 Å, order 0.00"], "other_bonds_between_the_two": ["W–Al 2.86 Å, order 0.22", "N–Al 1.89 Å, order 0.76"], "charge_on_the_first_reactants_atoms_e": 0.21}, {"what": "an intermediate with both the old and the new bonds", "enthalpy_over_the_free_reactants_at_298_K_kJ_mol": {"ωB97M-V": -132.6, "PW6B95-D3(BJ)": -139.3, "PBE0-D3(BJ)": -137.5, "r²SCAN-D4": -137.0, "range": "6.7 kJ/mol, 5% of their mean size", "signs": "agree"}, "entropy_at_298_K_J_mol_K": -181.5, "parting": ["W–N 2.17 Å, order 0.57", "Al–H 1.66 Å, order 0.61"], "forming": ["W–H 2.09 Å, order 0.31", "Al–N 1.93 Å, order 0.66"], "other_bonds_between_the_two": ["W–Al 2.94 Å, order 0.18"], "charge_on_the_first_reactants_atoms_e": 0.17}]}], "rates": {"°C": [100, 200, 300, 400], "log10_rate_constant_cm3_per_molecule_and_s": {"ωB97M-V": [-9.4, -9.3, -9.3, -9.3], "PW6B95-D3(BJ)": [-9.4, -9.3, -9.3, -9.3], "PBE0-D3(BJ)": [-9.4, -9.3, -9.3, -9.3], "r²SCAN-D4": [-9.4, -9.3, -9.3, -9.3], "range": [0.0, 0.0, 0.0, 0.0]}, "ωB97M-V_log10_chance_per_collision": [0.0, 0.0, 0.0, 0.0], "ωB97M-V_limited_at_300_°C_by": "the reactants' meeting, so this is only a ceiling, and the need to line up can make the real rate far lower", "ωB97M-V_tunnelling_factor_at_the_highest_saddle": [1.0, 1.0, 1.0, 1.0]}, "doubts": ["Some of these results are doubtful; see the notes after them."], "notes_on_the_results": {"doubts": ["Its highest saddle lies below the free reactants in electronic energy, where transition-state theory overstates the rate.", "At 100 °C and 1 bar a complex's free energy in ωB97M-V is 86 kJ/mol under both the free reactants' and the products'. So once collisions have cooled it the pair can be held there, and the products may come far more slowly than this rate, which counts only free reactants."]}, "run_times": ["search over shapes, conformers and spins, with the learned potential OrbMol-v2, 2 runs (39 to 47 atoms): 210 to 465 s each on 16 vCPUs (AMD EPYC).", "ωB97X-D3(BJ) relaxations and vibrations, and single points in four functionals, in PySCF (47 atoms): 10,201 s on 32 vCPUs (AMD EPYC).", "search over shapes, conformers and spins, with the learned potential OrbMol-v2, 2 runs (4 to 12 atoms): 13 to 33 s each on 4 vCPUs (AMD EPYC, Intel Xeon).", "ωB97X-D3(BJ) relaxations and vibrations, and single points in four functionals, in PySCF, 2 runs (4 to 12 atoms): 15 to 282 s each on 4 vCPUs (AMD EPYC).", "ωB97X-D3(BJ) relaxations and vibrations, and single points in four functionals, in PySCF (39 atoms): 7,433 s on 16 vCPUs (AMD EPYC).", "search for a reaction's path, with the learned potential OrbMol-v2 (51 atoms): 6,565 s on 16 vCPUs (AMD EPYC).", "ωB97X-D3(BJ) saddle search and vibrations, and single points in four functionals, in PySCF, 2 runs (51 atoms): 16,797 to 20,266 s each on 32 vCPUs (AMD EPYC, Intel Xeon).", "ωB97X-V saddle search and vibrations, and single points in four functionals, in PySCF, 2 runs (51 atoms): 36,131 to 42,444 s each on 32 vCPUs (AMD EPYC).", "ωB97X-D3(BJ) relaxation of a complex, its vibrations, and single points in four functionals, in PySCF, 5 runs (51 atoms): 13,377 to 21,299 s each on 32 vCPUs (AMD EPYC, Intel Xeon).", "search for a reaction's path, with the learned potential OrbMol-v2 (51 atoms): 5,359 s on 32 vCPUs (AMD EPYC).", "ωB97X-D3(BJ) single points along a path, in PySCF (51 atoms): 1,805 s on 32 vCPUs (AMD EPYC)."]}